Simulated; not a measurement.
{"subject": "Diffusion of H as an interstitial along the (10-11) twin boundary of TaN (WC type)", "series": ["Interstitials diffusing along the (10-11) twin boundary of TaN (WC type), in which the moving element changes", "Diffusion of H as an interstitial along grain boundaries of TaN (WC type), in which the boundary changes"], "method": "Plane-wave PAW r²SCAN, at a cutoff of 510 eV, with no spin–orbit coupling, zero-point energy, tunnelling or entropy. The periodic cell has 256 sites and one defect, 9.7 Å from its images. Its size is fixed, as are the atoms at its second boundary, 15.5 Å away. The perfect crystal's cell has 128 sites, and meshes that are about as dense. A learned potential proposed the defect's forms and the hops between them, some of several atoms at once, within about 4.5 Å of the boundary. An optimiser of ours then relaxed on r²SCAN's forces the forms that might be lowest, and the forms and saddles of the lowest routes, aiming at 0.03 eV/Å, on 4 k-points and with a Gaussian smearing of 0.25 eV. Those runs had no spin. Hops in which atoms pass from site to site in a ring round the cell were left out. Each relaxed hop was traced from end to end, in steps that move no atom by more than about 0.7 Å, so a short one may have no points but its ends and its top. No frequencies were calculated. Each energy is a single point on 21 k-points, with a search for lower electronic states, extrapolated from a smearing of 0.15 eV. There the program solves a few k-points and interpolates to the rest, and the search's trials take a coarser mesh. The other methods are such single points on r²SCAN's deciding structures, on 21 k-points, scaled to their own volume of TaN: PBEsol (480 eV, lengths × 0.9954) and RPBE (480 eV, lengths × 1.0098). Lengths, charges and moments are r²SCAN's. A route is a chain of hops that carries H on without end, at least partly along the named direction, and its migration barrier is its highest point over that defect's lowest form. Each migration barrier counts from the lowest state in its own cell, so where the boundary binds the mover it can have a higher one than the crystal and still carry more.", "known_errors": "In random cases without a gap, a second search, twice as hard and on another potential, changed the easiest direction's value by 0.03 eV on average (2% of the mean value), and by over 0.1 eV in 4 of 32, and the other direction's by 0.02 eV on average (1% of the mean value), and by over 0.1 eV in 3 of 32. In tests, mostly of metals' grain boundaries, a new search in a cell of about twice the area changed the easiest direction's value by 0.15 eV on average (8% of the mean value), and by over 0.1 eV in 7 of 12, and the other direction's by 0.13 eV on average (6% of the mean value), and by over 0.1 eV in 3 of 11. One ordered boundary or interface at 0 K isn't a real one, which is more disordered and has many routes.", "lab_check": "Too few measurements could be compared to pass or fail our migration barriers in conducting compounds. The mean error of r²SCAN was 1.56 eV for 3 loosely measured activation energies of guests in films of TiN (205% of their size, with all of ours too high). Such measurements disagree widely, and a film may have open gaps between its grains.", "clean_boundary": {"method": "r²SCAN", "crystal": "WC type", "disorientation_deg": 82.79, "energy_J_m2": 1.628, "excess_volume_A": 0.28, "work_of_separation_J_m2": 4.86, "roomiest_hole_radius_A": 2.07, "roomiest_hole_radius_in_the_bulk_A": 1.84, "repeat_in_coincidence_cells": 1, "found_by": "A search of 859 trials on interatomic potentials, ranked by the learned PET-MAD, varied the grains' slide, the boundary's number of atoms and its repeat, at the crystal's composition. r²SCAN relaxed the lowest candidates, and this is the lowest of those that ended soundly, or the simplest that ties with it."}, "in_the_perfect_crystal": [{"defect": "H as an interstitial", "searched": {"PET-MAD": {"starts": 31, "forms": 3, "paths": 25}, "r²SCAN": {"forms": 1, "paths": 2, "further_tops_looked_at": 4}}, "forms": [{"form": "A", "H": {"neighbours_A": {"Ta": [1.76, 1.76, 1.76], "N": [2.25, 2.25, 2.25, 2.25, 2.25, 2.25]}, "next_atom_beyond_those_A": 3.35, "Voronoi_volume_A3": 7.1, "Bader_charge_e": -0.49}, "over_the_lowest_form_eV": {"r²SCAN": 0.0}}], "main_hops": [{"hop": 1, "between_forms": ["A", "A"], "atoms_that_move_A": [["H", 2.88]], "H_at_the_top": {"neighbours_A": {"N": [1.1]}, "next_atom_beyond_those_A": 2.05, "Voronoi_volume_A3": 6.6, "Bader_charge_e": 0.31}, "top_over_its_two_ends_eV": {"r²SCAN": [1.81, 1.81]}, "top_over_the_lowest_form_eV": {"r²SCAN": 1.81}}], "lowest_route_in_any_direction": {"hops_in_a_repeat": 1, "repeat_A": 2.88, "highest_hop": 1, "migration_barrier_eV": {"r²SCAN": 1.81, "PBEsol": 1.55, "RPBE": 1.65}}}], "at_the_boundary": [{"defect": "H as an interstitial", "searched": {"PET-MAD": {"starts": 98, "forms": 9, "paths": 55}, "r²SCAN": {"forms": 2, "paths": 4, "further_tops_looked_at": 1}}, "forms": [{"form": "A", "H": {"height_A": 0.04, "neighbours_A": {"Ta": [2.01, 2.01, 2.08, 2.09]}, "next_atom_beyond_those_A": 2.31, "Voronoi_volume_A3": 8.8, "Bader_charge_e": -0.5}, "over_the_lowest_form_eV": {"r²SCAN": 0.0}}, {"form": "B", "H": {"height_A": 0.68, "neighbours_A": {"N": [1.06]}, "next_atom_beyond_those_A": 2.01, "Voronoi_volume_A3": 7.3, "Bader_charge_e": 0.17}, "over_the_lowest_form_eV": {"r²SCAN": 2.86}}], "main_hops": [{"hop": 1, "between_forms": ["A", "A"], "atoms_that_move_A": [["H", 2.94]], "H_at_the_top": {"height_A": 0.68, "neighbours_A": {"N": [1.15]}, "next_atom_beyond_those_A": 1.85, "Voronoi_volume_A3": 9.1, "Bader_charge_e": -0.05}, "top_over_its_two_ends_eV": {"r²SCAN": [2.53, 2.53]}, "top_over_the_lowest_form_eV": {"r²SCAN": 2.53}}, {"hop": 2, "between_forms": ["B", "A"], "atoms_that_move_A": [["H", 2.39]], "H_at_the_top": {"height_A": 0.65, "neighbours_A": {"N": [1.04]}, "next_atom_beyond_those_A": 1.94, "Voronoi_volume_A3": 8.0, "Bader_charge_e": 0.2}, "top_over_its_two_ends_eV": {"r²SCAN": [0.09, 2.95]}, "top_over_the_lowest_form_eV": {"r²SCAN": 2.95}}, {"hop": 3, "between_forms": ["A", "B"], "atoms_that_move_A": [["H", 2.17]], "H_at_the_top": {"height_A": 0.7, "neighbours_A": {"N": [1.35]}, "next_atom_beyond_those_A": 1.78, "Voronoi_volume_A3": 7.8, "Bader_charge_e": -0.12}, "top_over_its_two_ends_eV": {"r²SCAN": [3.13, 0.27]}, "top_over_the_lowest_form_eV": {"r²SCAN": 3.13}}], "lowest_route_along_[1-210]": {"hops_in_a_repeat": 1, "repeat_A": {"[1-210]": 2.94, "[10-1-2]": 0.0}, "highest_hop": 1, "migration_barrier_eV": {"r²SCAN": 2.53, "PBEsol": 2.42, "RPBE": 2.29}}, "lowest_route_along_[10-1-2]": {"hops_in_a_repeat": 2, "repeat_A": {"[1-210]": 1.47, "[10-1-2]": 3.85}, "highest_hop": 3, "migration_barrier_eV": {"r²SCAN": 3.13, "PBEsol": 2.9, "RPBE": 2.86}}}], "result": {"in the perfect crystal": {"migration_barrier_eV": {"r²SCAN": 1.81, "PBEsol": 1.55, "RPBE": 1.65}}, "along [1-210]": {"migration_barrier_eV": {"r²SCAN": 2.53, "PBEsol": 2.42, "RPBE": 2.29}}, "along [10-1-2]": {"migration_barrier_eV": {"r²SCAN": 3.13, "PBEsol": 2.9, "RPBE": 2.86}}, "segregation_energy_eV_negative_if_bound": {"r²SCAN": -1.18, "PBEsol": -1.19, "RPBE": -1.1}, "easiest_top_over_the_lowest_state_in_the_perfect_crystal_eV": {"r²SCAN": 1.35, "PBEsol": 1.23, "RPBE": 1.18}, "easiest_direction_less_the_perfect_crystal_eV": {"r²SCAN": 0.71, "PBEsol": 0.87, "RPBE": 0.64}, "agreement": "The methods agree on the sign. In r²SCAN, PBEsol and RPBE the migration barrier is higher along the boundary. They span 0.23 eV, or 26% of the largest.", "with_the_segregation_energy_counted": {"about": "That difference plus the segregation energy is the change in the activation energy of the flux that this defect carries, while it's dilute and in equilibrium with the perfect crystal. A strongly bound one soon fills its sites, and then gains less. Another defect may carry more.", "easiest_direction_less_the_perfect_crystal_eV": {"r²SCAN": -0.47, "PBEsol": -0.32, "RPBE": -0.47}, "agreement": "The methods agree on the sign. In r²SCAN, PBEsol and RPBE that flux has a lower activation energy along the boundary. They span 0.15 eV, or 32% of the largest."}, "log10_rates": {"about": "The common logarithm of (kT/h) exp(−E/kT), per second, with that migration barrier as E. The prefactor is assumed, and entropies and correlation are left out, so it may be off by a few powers of ten. It's for a defect that is already there.", "at_100_C": {"easiest direction": {"r²SCAN": -21.3, "PBEsol": -19.8, "RPBE": -18.0, "spread": 3.3}, "perfect crystal": {"r²SCAN": -11.6, "PBEsol": -8.0, "RPBE": -9.4, "spread": 3.6}}, "at_400_C": {"easiest direction": {"r²SCAN": -5.8, "PBEsol": -5.0, "RPBE": -4.0, "spread": 1.8}, "perfect crystal": {"r²SCAN": -0.4, "PBEsol": 1.5, "RPBE": 0.8, "spread": 1.9}}}}, "structures": {"of": "H as an interstitial, at the boundary, relaxed in r²SCAN", "cell_A": [[5.873, 7.6913, 0.0], [-5.873, 7.6913, 0.0], [0.0, 0.0, 31.0727]], "boundary_at_z_A": 15.54, "symbols": "Ta N Ta N Ta N Ta N Ta N Ta N Ta N Ta N Ta N Ta N Ta N Ta N Ta N Ta N Ta N Ta N Ta N Ta N Ta N Ta N Ta N Ta N Ta N Ta N Ta N Ta N Ta N Ta N Ta N Ta N Ta N Ta N Ta N Ta N Ta N Ta N Ta N Ta N Ta N Ta N Ta N Ta N Ta N Ta N Ta N Ta N Ta N Ta N Ta N Ta N Ta N Ta N Ta N Ta N Ta N Ta N Ta N Ta N Ta N Ta N Ta N Ta N Ta N Ta N Ta N Ta N Ta N Ta N Ta N Ta N Ta N Ta N Ta N Ta N Ta N Ta N Ta N Ta N Ta N Ta N Ta N Ta N Ta N Ta N Ta N Ta N Ta N Ta N Ta N Ta N Ta N Ta N Ta N Ta N Ta N Ta N Ta N Ta N Ta N Ta N Ta N Ta N Ta N Ta N Ta N Ta N Ta N Ta N Ta N Ta N Ta N Ta N Ta N Ta N Ta N Ta N Ta N Ta N Ta N Ta N Ta N Ta N Ta N Ta N Ta N Ta N Ta N Ta N H", "lowest_form_A": [[2.2, 0.92, 1.12], [-0.73, 3.06, 1.44], [-0.73, 2.7, 30.06], [2.2, 0.39, 30.19], [0.73, 4.76, 1.12], [-2.2, 6.9, 1.44], [-2.2, 6.55, 30.06], [0.73, 4.24, 30.19], [-0.73, 8.61, 1.12], [-3.67, 10.75, 1.44], [-3.67, 10.39, 30.06], [-0.73, 8.08, 30.19], [3.67, 4.76, 1.12], [0.73, 6.9, 1.44], [0.73, 6.55, 30.06], [3.67, 4.24, 30.19], [2.2, 8.61, 1.12], [-0.73, 10.75, 1.44], [-0.73, 10.39, 30.06], [2.2, 8.08, 30.19], [0.73, 12.45, 1.12], [-2.2, 14.59, 1.44], [-2.2, 14.24, 30.06], [0.73, 11.93, 30.19], [5.14, 8.61, 1.12], [2.2, 10.75, 1.44], [2.2, 10.39, 30.06], [5.14, 8.08, 30.19], [3.67, 12.45, 1.12], [0.73, 14.59, 1.44], [0.73, 14.24, 30.06], [3.67, 11.93, 30.19], [0.73, 2.59, 3.02], [2.2, 0.95, 3.37], [0.73, 0.44, 4.94], [0.73, 2.64, 5.26], [-0.73, 2.12, 6.85], [0.74, 0.48, 7.17], [0.74, 3.8, 8.76], [-0.73, 2.16, 9.08], [0.74, 1.64, 10.66], [2.2, 0.0, 10.98], [-0.73, 3.34, 12.57], [0.74, 1.69, 12.9], [2.22, 1.14, 14.51], [-0.75, 3.47, 14.66], [-0.76, 2.94, 16.66], [2.21, 0.79, 16.99], [0.74, 1.25, 18.56], [-0.73, 2.89, 18.9], [0.74, 3.41, 20.48], [0.74, 1.2, 20.8], [2.2, 1.72, 22.39], [0.74, 3.37, 22.71], [0.74, 0.04, 24.3], [2.2, 1.68, 24.61], [0.73, 2.2, 26.2], [-0.73, 3.84, 26.52], [2.2, 0.51, 28.12], [0.73, 2.16, 28.45], [-0.73, 6.44, 3.02], [0.73, 4.8, 3.37], [-0.73, 4.28, 4.94], [-0.73, 6.49, 5.26], [-2.2, 5.97, 6.85], [-0.73, 4.32, 7.17], [-0.73, 7.65, 8.76], [-2.2, 6.01, 9.08], [-0.73, 5.49, 10.66], [0.74, 3.85, 10.98], [-2.2, 7.18, 12.57], [-0.73, 5.53, 12.91], [0.74, 5.0, 14.52], [-2.2, 7.31, 14.66], [-2.2, 6.77, 16.66], [0.74, 4.64, 16.98], [-0.73, 5.1, 18.56], [-2.2, 6.74, 18.9], [-0.73, 7.26, 20.48], [-0.73, 5.05, 20.8], [0.74, 5.57, 22.39], [-0.73, 7.21, 22.71], [-0.73, 3.89, 24.3], [0.74, 5.53, 24.61], [-0.73, 6.05, 26.2], [-2.2, 7.69, 26.52], [0.73, 4.36, 28.12], [-0.73, 6.01, 28.45], [-2.2, 10.28, 3.02], [-0.73, 8.64, 3.37], [-2.2, 8.13, 4.94], [-2.2, 10.33, 5.26], [-3.67, 9.81, 6.85], [-2.2, 8.17, 7.17], [-2.2, 11.5, 8.76], [-3.67, 9.86, 9.08], [-2.2, 9.33, 10.66], [-0.73, 7.7, 10.98], [-3.67, 11.03, 12.57], [-2.21, 9.38, 12.91], [-0.73, 8.84, 14.52], [-3.66, 11.16, 14.66], [-3.64, 10.63, 16.66], [-0.73, 8.48, 16.98], [-2.2, 8.94, 18.56], [-3.67, 10.58, 18.9], [-2.2, 11.1, 20.48], [-2.2, 8.9, 20.8], [-0.73, 9.41, 22.39], [-2.2, 11.06, 22.71], [-2.2, 7.73, 24.3], [-0.73, 9.37, 24.61], [-2.2, 9.9, 26.2], [-3.67, 11.53, 26.52], [-0.73, 8.2, 28.12], [-2.2, 9.85, 28.45], [2.2, 6.44, 3.02], [3.67, 4.8, 3.37], [2.2, 4.28, 4.94], [2.2, 6.49, 5.26], [0.73, 5.97, 6.85], [2.2, 4.32, 7.17], [2.2, 7.65, 8.76], [0.74, 6.01, 9.08], [2.2, 5.49, 10.66], [3.67, 3.85, 10.99], [0.74, 7.18, 12.58], [2.2, 5.53, 12.91], [3.68, 5.0, 14.52], [0.74, 7.3, 14.66], [0.74, 6.78, 16.66], [3.67, 4.62, 16.98], [2.2, 5.1, 18.56], [0.74, 6.74, 18.91], [2.2, 7.26, 20.48], [2.2, 5.05, 20.8], [3.67, 5.57, 22.39], [2.2, 7.21, 22.71], [2.2, 3.89, 24.3], [3.67, 5.53, 24.61], [2.2, 6.05, 26.2], [0.73, 7.69, 26.52], [3.67, 4.36, 28.12], [2.2, 6.01, 28.45], [0.73, 10.28, 3.02], [2.2, 8.64, 3.37], [0.73, 8.13, 4.94], [0.73, 10.33, 5.26], [-0.73, 9.81, 6.85], [0.74, 8.17, 7.17], [0.74, 11.5, 8.76], [-0.73, 9.86, 9.08], [0.74, 9.33, 10.66], [2.2, 7.7, 10.98], [-0.73, 11.03, 12.58], [0.74, 9.38, 12.91], [2.2, 8.84, 14.52], [-0.73, 11.15, 14.66], [-0.72, 10.62, 16.66], [2.2, 8.48, 16.98], [0.74, 8.94, 18.56], [-0.73, 10.58, 18.91], [0.74, 11.1, 20.48], [0.74, 8.89, 20.8], [2.2, 9.41, 22.39], [0.74, 11.06, 22.71], [0.74, 7.73, 24.3], [2.2, 9.37, 24.61], [0.73, 9.9, 26.2], [-0.73, 11.53, 26.52], [2.2, 8.2, 28.12], [0.73, 9.85, 28.45], [-0.73, 14.13, 3.02], [0.73, 12.49, 3.37], [-0.73, 11.97, 4.94], [-0.73, 14.18, 5.26], [-2.2, 13.66, 6.85], [-0.73, 12.02, 7.17], [-0.73, 15.34, 8.76], [-2.2, 13.7, 9.08], [-0.73, 13.18, 10.66], [0.74, 11.54, 10.99], [-2.2, 14.87, 12.57], [-0.73, 13.23, 12.91], [0.74, 12.69, 14.52], [-2.2, 15.0, 14.66], [-2.21, 14.46, 16.66], [0.74, 12.32, 16.98], [-0.73, 12.79, 18.56], [-2.2, 14.43, 18.9], [-0.73, 14.95, 20.48], [-0.73, 12.74, 20.8], [0.74, 13.26, 22.39], [-0.73, 14.9, 22.71], [-0.73, 11.58, 24.3], [0.74, 13.22, 24.61], [-0.73, 13.74, 26.2], [-2.2, 15.38, 26.52], [0.73, 12.05, 28.12], [-0.73, 13.7, 28.45], [3.67, 10.28, 3.02], [5.14, 8.64, 3.37], [3.67, 8.13, 4.94], [3.67, 10.33, 5.26], [2.2, 9.81, 6.85], [3.67, 8.17, 7.17], [3.67, 11.5, 8.76], [2.2, 9.86, 9.08], [3.67, 9.33, 10.66], [5.14, 7.69, 10.98], [2.2, 11.03, 12.58], [3.68, 9.38, 12.91], [5.12, 8.84, 14.51], [2.2, 11.15, 14.66], [2.2, 10.62, 16.66], [5.13, 8.48, 16.99], [3.67, 8.94, 18.56], [2.2, 10.58, 18.91], [3.67, 11.1, 20.48], [3.67, 8.9, 20.8], [5.14, 9.42, 22.39], [3.67, 11.06, 22.71], [3.67, 7.73, 24.3], [5.14, 9.37, 24.61], [3.67, 9.9, 26.2], [2.2, 11.53, 26.52], [5.14, 8.2, 28.12], [3.67, 9.85, 28.45], [2.2, 14.13, 3.02], [3.67, 12.49, 3.37], [2.2, 11.97, 4.94], [2.2, 14.18, 5.26], [0.73, 13.66, 6.85], [2.2, 12.02, 7.17], [2.2, 15.34, 8.76], [0.74, 13.7, 9.08], [2.2, 13.18, 10.66], [3.67, 11.54, 10.99], [0.74, 14.87, 12.57], [2.2, 13.23, 12.91], [3.66, 12.69, 14.52], [0.74, 15.0, 14.66], [0.74, 14.45, 16.66], [3.67, 12.31, 16.98], [2.2, 12.79, 18.56], [0.74, 14.43, 18.9], [2.2, 14.95, 20.48], [2.2, 12.74, 20.8], [3.67, 13.26, 22.39], [2.2, 14.9, 22.71], [2.2, 11.58, 24.3], [3.67, 13.22, 24.61], [2.2, 13.74, 26.2], [0.73, 15.38, 26.52], [3.67, 12.05, 28.12], [2.2, 13.7, 28.45], [0.74, 1.96, 15.58]], "top_of_the_easiest_route_A": [[2.2, 0.92, 1.12], [-0.73, 3.06, 1.44], [-0.73, 2.7, 30.06], [2.2, 0.39, 30.19], [0.73, 4.76, 1.12], [-2.2, 6.9, 1.44], [-2.2, 6.55, 30.06], [0.73, 4.24, 30.19], [-0.73, 8.61, 1.12], [-3.67, 10.75, 1.44], [-3.67, 10.39, 30.06], [-0.73, 8.08, 30.19], [3.67, 4.76, 1.12], [0.73, 6.9, 1.44], [0.73, 6.55, 30.06], [3.67, 4.24, 30.19], [2.2, 8.61, 1.12], [-0.73, 10.75, 1.44], [-0.73, 10.39, 30.06], [2.2, 8.08, 30.19], [0.73, 12.45, 1.12], [-2.2, 14.59, 1.44], [-2.2, 14.24, 30.06], [0.73, 11.93, 30.19], [5.14, 8.61, 1.12], [2.2, 10.75, 1.44], [2.2, 10.39, 30.06], [5.14, 8.08, 30.19], [3.67, 12.45, 1.12], [0.73, 14.59, 1.44], [0.73, 14.24, 30.06], [3.67, 11.93, 30.19], [0.73, 2.59, 3.02], [2.2, 0.95, 3.36], [0.73, 0.44, 4.94], [0.73, 2.64, 5.25], [-0.73, 2.12, 6.84], [0.74, 0.48, 7.16], [0.74, 3.81, 8.75], [-0.73, 2.17, 9.06], [0.74, 1.64, 10.65], [2.2, 0.0, 10.97], [-0.73, 3.36, 12.55], [0.75, 1.7, 12.86], [2.19, 1.15, 14.52], [-0.73, 3.48, 14.64], [-0.73, 2.94, 16.65], [2.2, 0.77, 17.0], [0.76, 1.25, 18.6], [-0.73, 2.89, 18.92], [0.73, 3.41, 20.49], [0.74, 1.2, 20.81], [2.2, 1.72, 22.4], [0.73, 3.36, 22.72], [0.74, 0.04, 24.3], [2.2, 1.68, 24.62], [0.74, 2.2, 26.21], [-0.73, 3.84, 26.53], [2.2, 0.51, 28.12], [0.73, 2.16, 28.45], [-0.73, 6.44, 3.02], [0.73, 4.8, 3.36], [-0.73, 4.28, 4.94], [-0.73, 6.49, 5.25], [-2.2, 5.97, 6.84], [-0.73, 4.33, 7.16], [-0.73, 7.65, 8.75], [-2.2, 6.01, 9.07], [-0.73, 5.5, 10.65], [0.74, 3.86, 10.97], [-2.2, 7.19, 12.57], [-0.73, 5.54, 12.9], [0.74, 5.0, 14.51], [-2.21, 7.31, 14.65], [-2.2, 6.77, 16.65], [0.72, 4.63, 16.98], [-0.73, 5.09, 18.57], [-2.2, 6.73, 18.91], [-0.73, 7.25, 20.49], [-0.73, 5.04, 20.81], [0.73, 5.56, 22.4], [-0.73, 7.21, 22.71], [-0.73, 3.88, 24.3], [0.73, 5.52, 24.62], [-0.73, 6.05, 26.21], [-2.2, 7.68, 26.53], [0.73, 4.36, 28.12], [-0.73, 6.0, 28.45], [-2.2, 10.28, 3.02], [-0.73, 8.64, 3.36], [-2.2, 8.13, 4.94], [-2.2, 10.33, 5.25], [-3.67, 9.81, 6.84], [-2.2, 8.17, 7.16], [-2.2, 11.5, 8.75], [-3.67, 9.86, 9.07], [-2.2, 9.34, 10.66], [-0.73, 7.7, 10.98], [-3.67, 11.03, 12.57], [-2.2, 9.38, 12.91], [-0.73, 8.84, 14.51], [-3.67, 11.15, 14.66], [-3.67, 10.61, 16.66], [-0.73, 8.47, 16.98], [-2.2, 8.94, 18.56], [-3.67, 10.58, 18.92], [-2.2, 11.09, 20.49], [-2.2, 8.89, 20.81], [-0.73, 9.41, 22.4], [-2.2, 11.05, 22.71], [-2.2, 7.73, 24.3], [-0.73, 9.37, 24.62], [-2.2, 9.89, 26.21], [-3.67, 11.53, 26.53], [-0.73, 8.2, 28.12], [-2.2, 9.85, 28.45], [2.2, 6.44, 3.02], [3.67, 4.8, 3.36], [2.2, 4.28, 4.94], [2.2, 6.49, 5.25], [0.73, 5.97, 6.84], [2.2, 4.33, 7.16], [2.2, 7.65, 8.75], [0.74, 6.01, 9.07], [2.2, 5.49, 10.66], [3.67, 3.85, 10.98], [0.74, 7.19, 12.57], [2.2, 5.53, 12.91], [3.67, 5.0, 14.51], [0.74, 7.31, 14.65], [0.73, 6.77, 16.65], [3.67, 4.62, 16.99], [2.2, 5.09, 18.57], [0.73, 6.73, 18.91], [2.2, 7.24, 20.49], [2.2, 5.04, 20.81], [3.67, 5.56, 22.4], [2.2, 7.21, 22.72], [2.2, 3.88, 24.3], [3.67, 5.52, 24.62], [2.2, 6.05, 26.21], [0.73, 7.68, 26.53], [3.67, 4.36, 28.12], [2.2, 6.0, 28.45], [0.73, 10.28, 3.02], [2.2, 8.64, 3.36], [0.73, 8.13, 4.94], [0.73, 10.33, 5.25], [-0.73, 9.81, 6.84], [0.73, 8.17, 7.16], [0.73, 11.5, 8.75], [-0.73, 9.86, 9.07], [0.73, 9.34, 10.66], [2.2, 7.7, 10.97], [-0.73, 11.03, 12.57], [0.74, 9.38, 12.91], [2.21, 8.84, 14.52], [-0.73, 11.15, 14.66], [-0.73, 10.61, 16.65], [2.21, 8.46, 17.0], [0.73, 8.94, 18.56], [-0.73, 10.58, 18.91], [0.73, 11.09, 20.49], [0.73, 8.89, 20.81], [2.2, 9.41, 22.4], [0.74, 11.05, 22.71], [0.73, 7.73, 24.3], [2.2, 9.37, 24.62], [0.73, 9.89, 26.21], [-0.73, 11.53, 26.53], [2.2, 8.2, 28.12], [0.73, 9.85, 28.45], [-0.73, 14.13, 3.02], [0.73, 12.49, 3.36], [-0.73, 11.97, 4.94], [-0.73, 14.18, 5.25], [-2.2, 13.66, 6.84], [-0.73, 12.02, 7.16], [-0.73, 15.34, 8.75], [-2.2, 13.7, 9.07], [-0.73, 13.18, 10.65], [0.73, 11.54, 10.98], [-2.21, 14.86, 12.56], [-0.73, 13.22, 12.9], [0.73, 12.69, 14.51], [-2.19, 15.01, 14.65], [-2.22, 14.42, 16.67], [0.74, 12.31, 16.99], [-0.73, 12.77, 18.57], [-2.21, 14.41, 18.92], [-0.73, 14.93, 20.5], [-0.73, 12.73, 20.81], [0.74, 13.26, 22.4], [-0.73, 14.9, 22.71], [-0.73, 11.57, 24.3], [0.74, 13.22, 24.62], [-0.73, 13.74, 26.21], [-2.2, 15.38, 26.53], [0.73, 12.05, 28.12], [-0.73, 13.7, 28.45], [3.67, 10.28, 3.02], [5.14, 8.64, 3.36], [3.67, 8.13, 4.94], [3.67, 10.33, 5.25], [2.2, 9.81, 6.84], [3.67, 8.17, 7.16], [3.67, 11.5, 8.75], [2.2, 9.86, 9.07], [3.67, 9.34, 10.65], [5.14, 7.7, 10.97], [2.2, 11.03, 12.57], [3.66, 9.39, 12.86], [5.14, 8.87, 14.36], [2.2, 11.15, 14.66], [2.21, 10.61, 16.66], [5.14, 8.35, 17.25], [3.65, 8.94, 18.6], [2.2, 10.58, 18.92], [3.67, 11.1, 20.49], [3.67, 8.89, 20.81], [5.14, 9.41, 22.4], [3.67, 11.05, 22.72], [3.67, 7.73, 24.3], [5.14, 9.37, 24.62], [3.67, 9.89, 26.21], [2.2, 11.53, 26.53], [5.14, 8.2, 28.12], [3.67, 9.85, 28.45], [2.2, 14.13, 3.02], [3.67, 12.49, 3.36], [2.2, 11.97, 4.94], [2.2, 14.18, 5.25], [0.73, 13.66, 6.84], [2.2, 12.02, 7.16], [2.2, 15.34, 8.75], [0.74, 13.7, 9.07], [2.2, 13.18, 10.65], [3.67, 11.55, 10.97], [0.74, 14.86, 12.56], [2.2, 13.22, 12.91], [3.67, 12.69, 14.51], [0.72, 15.01, 14.65], [0.75, 14.43, 16.67], [3.68, 12.32, 16.98], [2.21, 12.78, 18.57], [0.74, 14.41, 18.92], [2.21, 14.94, 20.49], [2.2, 12.73, 20.81], [3.67, 13.26, 22.4], [2.2, 14.9, 22.72], [2.2, 11.57, 24.3], [3.67, 13.22, 24.62], [2.2, 13.74, 26.21], [0.73, 15.38, 26.53], [3.67, 12.05, 28.12], [2.2, 13.7, 28.45], [-0.74, 1.14, 16.21]]}, "run_times": ["search for forms and paths on the learned potential PET-MAD, 3 runs (129 to 257 atoms): 25 to 2,954 s each on 16 vCPUs (AMD EPYC, AMD EPYC 9755, Intel Xeon).", "force constants on the learned potential PET-MAD, from which DFT's optimiser starts, 6 runs (129 to 257 atoms): 34 to 278 s each on 8 vCPUs (AMD EPYC, AMD EPYC 9755, Intel Xeon).", "r²SCAN relaxations of forms, paths and saddles in the DFT code, 8 runs (129 to 257 atoms): 14 to 130 s each on one H100.", "search for forms and paths on the learned potential PET-MAD, 12 runs (129 to 257 atoms): 1 to 1,232 s each on 8 vCPUs (AMD EPYC, AMD EPYC 9755, Intel Xeon).", "r²SCAN single point, with a search for lower electronic states, in the DFT code, 7 runs (129 to 257 atoms): 43 to 88 s each on one H100.", "PBEsol stresses of the perfect crystal, for its lattice, in the DFT code (2 atoms): 7 s on 16 vCPUs (AMD EPYC).", "PBEsol single point, with a search for lower electronic states, in the DFT code, 5 runs (129 to 257 atoms): 27 to 49 s each on one H100.", "RPBE stresses of the perfect crystal, for its lattice, in the DFT code (2 atoms): 10 s on 16 vCPUs (AMD EPYC).", "RPBE single point, with a search for lower electronic states, in the DFT code, 5 runs (129 to 257 atoms): 25 to 48 s each on one H100.", "r²SCAN single point, with a search for lower electronic states, in the DFT code (256 atoms): 68 s on one H200.", "PBEsol single point, with a search for lower electronic states, in the DFT code (256 atoms): 47 s on one H200.", "RPBE single point, with a search for lower electronic states, in the DFT code (256 atoms): 43 s on one H200.", "r²SCAN relaxations of forms, paths and saddles in the DFT code, 4 runs (129 atoms): 542 to 3,660 s each on 8 vCPUs (AMD EPYC 9755, Intel Xeon).", "r²SCAN single point, with a search for lower electronic states, in the DFT code (128 atoms): 491 s on 16 vCPUs (AMD EPYC).", "PBEsol single point, with a search for lower electronic states, in the DFT code (128 atoms): 308 s on 16 vCPUs (AMD EPYC).", "RPBE single point, with a search for lower electronic states, in the DFT code (128 atoms): 261 s on 16 vCPUs (AMD EPYC)."]}